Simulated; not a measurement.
{"material": "Fd-3m Ge(100) on I4/mcm RbN₃(001)", "family": "junctions of semiconductors and insulators", "design": {"substrate": "RbN3", "film": "Ge", "fit": 1}, "method": "One abrupt interface between two stoichiometric slabs in vacuum, at 0 K, with the film strained to the substrate. Indices are on the axes of each space group's standard setting. Each crystal was relaxed beforehand in r²SCAN+rVV10 in VASP. The learned potential PET-MAD ranked its faces and endings, and with D3 chose the arrangement, and but for magnetic metals and some other magnets set the film's thinning and inner displacements and each slab's far face, which DFT holds as they are. r²SCAN+rVV10 in our DFT code (PAW, 480 eV, dipole correction) relaxed up to 6 Å on each side of the interface, and the same atoms of each slab alone, for up to three pairs of endings. The values are those of the pair with the highest work of separation less the cost of its two cuts, which is the potential's less what the bare slabs gain in DFT. Band edges are those of the unstrained bulk crystals in HSE06, plus any spin–orbit shift from r²SCAN in VASP, lined up by the atoms' potentials in each slab's middle, and followed to the interface along any field there.", "check_against_measurements": {"summary": "The valence offsets were compared with published measurements on 103 pairs, whatever face was measured, and the conduction offsets on 40, many of them derived from measured gaps. They were 0.91 and 0.93 eV off (root mean square). Half of the valence offsets were within 0.38 eV, but 19 missed by over 1 eV, and the worst by 3.9 eV. Sorted afterwards, those with a face that is said to be made neutral by a partly filled plane, or with a warning of a field, did no better than predicting no change, and those with a gap of over 6 eV were about 1.2 eV off. The work and the dipole are unchecked. About a fifth of the library was added after this comparison: most of its magnets, ordered alloys and semimetals, every crystal of over 24 atoms, and those with Pr, Nd or a noble gas.", "properties": {"valence offset": {"bar": "missed, with a mean error in a change of 0.92 eV, against a bar of 0.35 and 1.76 for predicting no change", "least_change_taken_as_resolved": "0.95 eV"}, "conduction offset": {"bar": "missed, with a mean error in a change of 0.70 eV, against a bar of 0.35 and 1.42 for predicting no change", "least_change_taken_as_resolved": "0.95 eV"}}}, "known_limit": "Our DFT code often warns that a k-mesh, which is shifted off Γ, lacks the crystal's symmetry. For 107 bulk crystals with that warning, the HSE06 gaps were within 0.1 eV of VASP's. Its effect on the slabs is untested.", "warnings": ["Nothing tests how far the two crystals would react in time, or whether this interface could be grown. Other faces, endings or oxygen contents can give very different values."], "caution": "Some of these results are doubtful; see the notes after them.", "substrate": {"formula": "RbN3", "space_group": "I4/mcm", "lattice_lengths_A": [6.255, 6.255, 7.357], "face": "(001)", "cells_in_the_ending": 1, "outer_planes_before_relaxing": "N₃, Rb₂ at 1.8 Å (the cut goes through a plane of N₆, and leaves it partly filled, with N₃)", "on_the_relaxed_bare_face": "each element's outermost atom lies at a depth of 0.0 Å for N and 1.5 Å for Rb", "hse06_gap_eV": 5.56, "r2scan_rvv10_gap_without_spin_orbit_coupling_eV": 4.67, "spin_orbit_coupling_included": true, "bare_ionisation_energy_eV": 6.98, "bare_electron_affinity_eV": 1.42}, "film": {"formula": "Ge", "space_group": "Fd-3m", "lattice_lengths_A": [5.658, 5.658, 5.658], "face": "(100)", "cells_in_the_ending": 1, "outer_planes_before_relaxing": "Ge, Ge at 1.4 Å, Ge at 2.8 Å", "note": "The lattice lengths are the unstrained crystal's, and the bare levels the strained film's.", "hse06_gap_eV": 0.67, "r2scan_rvv10_gap_without_spin_orbit_coupling_eV": 0.44, "spin_orbit_coupling_included": true, "bare_ionisation_energy_eV": 4.44, "bare_electron_affinity_eV": 3.77}, "fit": "5 cells of Ge(100) on 2 of RbN₃(001), with [031] along [1-10], in 78.3 Å² and 170 atoms; the film is strained by −1.1% and −1.1% in the plane and +1.1% along its normal", "values": {"valence_offset_eV": 3.23, "conduction_offset_eV": -1.66, "work_of_separation_J_per_m2": 0.6, "shortest_distance_across_A": 2.06, "interface_dipole_eV": 0.69, "alignment": "straddling (type I), with the lower conduction edge in Ge and the higher valence edge in Ge"}, "standard_errors": {}, "definitions": {"valence_offset_eV": "The film's valence edge less the substrate's.", "conduction_offset_eV": "The film's conduction edge less the substrate's.", "work_of_separation_J_per_m2": "The energy to part the interface into two relaxed slabs, with the film still strained.", "shortest_distance_across_A": "The shortest distance between an atom of the substrate and one of the film.", "interface_dipole_eV": "How far joining raises the film's levels against the substrate's, from where a common vacuum level puts them."}, "search": ["the learned potential PET-MAD, with D3's dispersion, relaxed 32 placings of 2 pairs of endings, and has a work of separation of 0.66 J/m² for this one", "RbN₃ ends, before relaxing and in one cell of its face, in N₃, Rb₂ at 1.8 Å (the cut goes through a plane of N₆, and leaves it partly filled, with N₃)", "Ge ends, before relaxing and in one cell of its face, in Ge, Ge at 1.4 Å, Ge at 2.8 Å", "the far face of Ge, away from the interface, is capped with hydrogen, which the count of atoms includes"], "other_endings": ["in the same DFT with RbN₃ ending in Rb, N₆ at 1.8 Å (the cut goes through a plane of Rb₂, and leaves it partly filled, with Rb), which ranks 0.46 J/m² behind: valence offset +0.50 eV, conduction offset −4.39 eV, dipole +1.49 eV and work of separation 0.16 J/m², with a bare ionisation energy of 3.45 eV for RbN₃ and Ge–Rb nearest across (its joined cell's furthest atom, of Ge, moved 1.23 Å; less sure, for next to no gap in the joined cell, a rearranged joined cell and a rearranged bare slab)"], "bonding": "shortest distance across 2.06 Å (Ge–N, the film's atom first); contacts within 1.17 times their covalent radii and 0.7 Å of both atoms' shortest: Ge–N 2.6 per nm² at 2.06–2.13 Å, Ge–Rb 5.1 per nm² at 3.65–3.89 Å", "structure": {"cell_A": [[6.255, 6.255, 0.0], [-6.255, 6.255, 0.0], [0.0, 0.0, 56.0]], "symbols": "N N N Rb Rb N N N N N N Rb Rb N N N N N N Rb Rb N N N N N N Rb Rb N N N N N N Rb Rb N N N N N N Rb Rb N N N N N N Rb Rb N N N N N N Rb Rb N N N N N N Rb Rb N N N N N N Rb Rb N N N Ge Ge Ge Ge Ge Ge Ge Ge Ge Ge Ge Ge Ge Ge Ge Ge H H Ge Ge Ge Ge Ge Ge Ge Ge Ge Ge Ge Ge Ge Ge Ge Ge H H Ge Ge Ge Ge Ge Ge Ge Ge Ge Ge Ge Ge Ge Ge Ge Ge H H Ge Ge Ge Ge Ge Ge Ge Ge Ge Ge Ge Ge Ge Ge Ge Ge H H Ge Ge Ge Ge Ge Ge Ge Ge Ge Ge Ge Ge Ge Ge Ge Ge H H", "substrate_atoms": 80, "positions_from_the_learned_potential_A": [[-3.11, 6.25, 6.99], [-3.95, 7.08, 6.99], [3.98, 5.42, 6.99], [-6.25, 6.25, 8.52], [-3.12, 9.38, 8.52], [0.01, 3.13, 10.42], [-3.13, 6.25, 10.35], [-0.83, 10.21, 10.43], [0.84, 2.29, 10.41], [2.3, 5.42, 10.36], [-2.3, 7.08, 10.35], [3.13, 3.13, 12.27], [0.0, 0.0, 12.27], [-3.13, 6.26, 14.11], [0.0, 3.13, 14.11], [-3.96, 7.09, 14.11], [3.96, 5.42, 14.11], [-0.84, 8.55, 14.11], [0.84, 3.96, 14.11], [0.0, 0.0, 15.95], [3.13, 3.13, 15.95], [0.0, 3.13, 17.79], [-3.13, 6.26, 17.79], [-0.84, 10.22, 17.79], [0.84, 2.29, 17.79], [2.29, 5.42, 17.79], [-2.29, 7.09, 17.79], [-3.13, 9.37, 19.59], [0.0, 0.01, 19.6], [-3.12, 6.24, 21.6], [-0.02, 3.16, 21.57], [-3.98, 7.04, 21.57], [3.91, 5.41, 21.47], [-0.77, 8.5, 21.55], [0.84, 3.96, 21.57], [6.09, 6.28, 23.22], [-3.04, 9.31, 23.19], [-3.32, 6.37, 24.93], [2.66, 5.19, 25.17], [-2.33, 6.91, 24.75], [3.14, 6.25, 6.99], [2.31, 7.08, 6.99], [-2.28, 5.42, 6.99], [0.01, 6.25, 8.52], [-3.12, 3.13, 8.52], [0.01, 9.38, 10.42], [3.13, 6.25, 10.35], [-0.83, 3.96, 10.43], [0.84, 8.55, 10.41], [-3.96, 5.42, 10.36], [3.96, 7.08, 10.35], [3.13, 9.38, 12.27], [0.0, 6.26, 12.27], [3.13, 6.26, 14.11], [-0.0, 9.38, 14.11], [2.29, 7.09, 14.11], [-2.29, 5.42, 14.11], [-0.84, 2.29, 14.11], [0.84, 10.22, 14.11], [0.0, 6.26, 15.95], [3.13, 9.38, 15.95], [-0.0, 9.38, 17.79], [3.13, 6.26, 17.79], [-0.84, 3.96, 17.79], [0.84, 8.55, 17.79], [-3.96, 5.42, 17.79], [3.96, 7.09, 17.79], [-3.13, 3.14, 19.65], [0.0, 6.25, 19.66], [3.11, 6.28, 21.56], [0.03, 9.37, 21.58], [2.32, 7.14, 21.66], [-2.27, 5.43, 21.63], [-0.87, 2.35, 21.59], [0.83, 10.23, 21.6], [0.13, 6.22, 23.49], [-3.18, 3.25, 23.48], [3.3, 6.16, 25.2], [-4.36, 5.79, 25.08], [3.96, 7.16, 25.2], [-4.08, 7.91, 48.05], [0.29, 2.26, 46.66], [-0.34, 0.39, 45.24], [-4.72, 6.02, 43.8], [-4.1, 7.89, 42.37], [-2.22, 7.27, 40.94], [-2.85, 5.39, 39.51], [-4.72, 6.02, 38.08], [-4.1, 7.89, 36.65], [0.28, 2.26, 35.22], [-0.34, 0.39, 33.79], [-4.72, 6.02, 32.36], [-3.99, 7.86, 30.92], [0.39, 2.24, 29.55], [-0.27, 0.38, 28.09], [-4.9, 5.14, 26.93], [-4.45, 6.79, 49.01], [2.54, 2.79, 48.98], [-0.33, 6.66, 48.05], [-2.21, 7.27, 46.66], [-2.84, 5.39, 45.24], [-0.96, 4.76, 43.8], [-0.34, 6.64, 42.37], [1.53, 6.02, 40.94], [0.91, 4.14, 39.51], [-0.97, 4.77, 38.08], [-0.34, 6.64, 36.65], [-2.22, 7.27, 35.22], [-2.85, 5.39, 33.79], [-0.97, 4.77, 32.36], [-0.35, 6.65, 30.88], [-2.17, 7.29, 29.34], [-2.72, 5.21, 28.09], [-1.11, 4.18, 26.46], [-0.7, 5.54, 49.01], [0.04, 7.8, 48.98], [0.92, 10.41, 48.05], [-0.96, 11.02, 46.66], [-1.59, 9.14, 45.24], [0.29, 8.52, 43.8], [0.91, 10.4, 42.37], [-3.47, 3.51, 40.94], [2.16, 7.89, 39.51], [0.28, 8.52, 38.08], [0.91, 10.4, 36.65], [-0.97, 11.02, 35.22], [-1.59, 9.14, 33.79], [0.28, 8.52, 32.36], [0.85, 10.42, 30.95], [-1.04, 11.05, 29.5], [-1.55, 9.26, 27.91], [0.44, 9.07, 26.34], [0.55, 9.3, 49.01], [-4.96, 5.3, 48.98], [-1.58, 2.9, 48.05], [-3.47, 3.51, 46.66], [2.16, 7.89, 45.24], [4.04, 7.27, 43.8], [-1.59, 2.89, 42.37], [0.28, 2.26, 40.94], [-0.34, 0.39, 39.51], [4.03, 7.27, 38.08], [-1.59, 2.89, 36.65], [-3.47, 3.51, 35.22], [2.16, 7.89, 33.79], [4.03, 7.27, 32.36], [-1.54, 2.85, 30.96], [-3.47, 3.51, 29.64], [2.04, 8.06, 28.05], [4.31, 8.1, 27.03], [4.3, 8.04, 49.01], [-1.21, 4.04, 48.98], [3.42, 5.41, 48.05], [1.54, 6.02, 46.66], [0.91, 4.14, 45.24], [2.79, 3.51, 43.8], [3.41, 5.39, 42.37], [-0.97, 11.02, 40.94], [-1.59, 9.14, 39.51], [2.78, 3.51, 38.08], [3.41, 5.39, 36.65], [1.53, 6.02, 35.22], [0.91, 4.14, 33.79], [2.78, 3.51, 32.36], [3.34, 5.42, 30.91], [1.49, 6.05, 29.39], [0.85, 4.1, 28.04], [2.57, 3.09, 26.64], [3.05, 4.29, 49.01], [3.79, 6.55, 48.98]], "relaxed_positions_A": [[-3.11, 6.25, 6.99], [-3.95, 7.08, 6.99], [3.98, 5.42, 6.99], [-6.25, 6.25, 8.52], [-3.12, 9.38, 8.52], [0.01, 3.13, 10.42], [-3.13, 6.25, 10.35], [-0.83, 10.21, 10.43], [0.84, 2.29, 10.41], [2.3, 5.42, 10.36], [-2.3, 7.08, 10.35], [3.13, 3.13, 12.27], [0.0, 0.0, 12.27], [-3.13, 6.26, 14.11], [0.0, 3.13, 14.11], [-3.96, 7.09, 14.11], [3.96, 5.42, 14.11], [-0.84, 8.55, 14.11], [0.84, 3.96, 14.11], [0.0, 0.0, 15.95], [3.13, 3.13, 15.95], [0.0, 3.13, 17.79], [-3.13, 6.26, 17.79], [-0.84, 10.22, 17.79], [0.84, 2.29, 17.79], [2.29, 5.42, 17.79], [-2.29, 7.09, 17.79], [-3.13, 9.38, 19.63], [0.0, 0.02, 19.63], [-3.13, 6.26, 21.51], [0.01, 3.2, 21.52], [-3.98, 7.09, 21.5], [3.92, 5.45, 21.44], [-0.77, 8.55, 21.42], [0.87, 4.0, 21.57], [6.09, 6.42, 23.24], [-2.98, 9.35, 23.24], [-3.38, 6.3, 24.78], [2.62, 5.17, 25.23], [-2.4, 6.84, 24.51], [3.14, 6.25, 6.99], [2.31, 7.08, 6.99], [-2.28, 5.42, 6.99], [0.01, 6.25, 8.52], [-3.12, 3.13, 8.52], [0.01, 9.38, 10.42], [3.13, 6.25, 10.35], [-0.83, 3.96, 10.43], [0.84, 8.55, 10.41], [-3.96, 5.42, 10.36], [3.96, 7.08, 10.35], [3.13, 9.38, 12.27], [0.0, 6.26, 12.27], [3.13, 6.26, 14.11], [0.0, 9.38, 14.11], [2.29, 7.09, 14.11], [-2.29, 5.42, 14.11], [-0.84, 2.29, 14.11], [0.84, 10.22, 14.11], [0.0, 6.26, 15.95], [3.13, 9.38, 15.95], [0.0, 9.38, 17.79], [3.13, 6.26, 17.79], [-0.84, 3.96, 17.79], [0.84, 8.55, 17.79], [-3.96, 5.42, 17.79], [3.96, 7.09, 17.79], [-3.14, 3.15, 19.69], [0.01, 6.25, 19.71], [3.12, 6.31, 21.54], [0.03, 9.42, 21.46], [2.31, 7.16, 21.64], [-2.29, 5.44, 21.52], [-0.85, 2.4, 21.46], [0.82, 10.28, 21.52], [0.21, 6.25, 23.66], [-3.22, 3.29, 23.55], [3.28, 6.12, 25.17], [-4.4, 5.73, 25.01], [3.95, 7.11, 25.11], [-4.07, 7.9, 47.97], [0.3, 2.25, 46.58], [-0.32, 0.38, 45.15], [-4.7, 6.01, 43.72], [-4.08, 7.88, 42.29], [-2.21, 7.26, 40.86], [-2.83, 5.38, 39.43], [-4.71, 6.01, 38.0], [-4.08, 7.88, 36.57], [0.3, 2.25, 35.14], [-0.33, 0.38, 33.71], [-4.71, 6.01, 32.28], [-3.99, 7.85, 30.84], [0.39, 2.22, 29.48], [-0.29, 0.36, 28.03], [-4.9, 5.13, 26.91], [-4.44, 6.78, 48.93], [2.56, 2.78, 48.9], [-0.32, 6.65, 47.97], [-2.2, 7.26, 46.58], [-2.83, 5.38, 45.15], [-0.95, 4.75, 43.72], [-0.33, 6.63, 42.29], [1.55, 6.01, 40.86], [0.92, 4.13, 39.43], [-0.95, 4.76, 38.0], [-0.33, 6.63, 36.57], [-2.21, 7.26, 35.14], [-2.83, 5.38, 33.71], [-0.95, 4.76, 32.28], [-0.34, 6.64, 30.81], [-2.17, 7.26, 29.28], [-2.7, 5.21, 28.01], [-1.09, 4.14, 26.4], [-0.69, 5.53, 48.93], [0.06, 7.79, 48.9], [0.93, 10.4, 47.97], [-0.95, 11.01, 46.58], [-1.57, 9.13, 45.15], [0.3, 8.51, 43.72], [0.92, 10.38, 42.29], [-3.46, 3.5, 40.86], [2.17, 7.88, 39.43], [0.3, 8.51, 38.0], [0.92, 10.38, 36.57], [-0.95, 11.01, 35.14], [-1.58, 9.13, 33.71], [0.3, 8.51, 32.28], [0.87, 10.41, 30.87], [-1.04, 11.01, 29.45], [-1.55, 9.23, 27.86], [0.46, 9.05, 26.35], [0.57, 9.29, 48.93], [-4.95, 5.29, 48.9], [-1.57, 2.89, 47.97], [-3.45, 3.5, 46.58], [2.18, 7.88, 45.15], [4.05, 7.26, 43.72], [-1.58, 2.88, 42.29], [0.3, 2.25, 40.86], [-0.33, 0.38, 39.43], [4.05, 7.26, 38.0], [-1.58, 2.88, 36.57], [-3.46, 3.5, 35.14], [2.17, 7.88, 33.71], [4.05, 7.26, 32.28], [-1.53, 2.85, 30.88], [-3.46, 3.49, 29.57], [2.05, 8.02, 28.0], [4.29, 8.08, 26.98], [4.32, 8.03, 48.93], [-1.2, 4.03, 48.9], [3.44, 5.4, 47.97], [1.55, 6.01, 46.58], [0.93, 4.13, 45.15], [2.8, 3.5, 43.72], [3.42, 5.38, 42.29], [-0.95, 11.01, 40.86], [-1.58, 9.13, 39.43], [2.8, 3.5, 38.0], [3.42, 5.38, 36.57], [1.55, 6.01, 35.14], [0.92, 4.13, 33.71], [2.8, 3.5, 32.28], [3.35, 5.41, 30.84], [1.5, 6.02, 29.34], [0.86, 4.08, 27.97], [2.56, 2.99, 26.61], [3.07, 4.28, 48.93], [3.81, 6.54, 48.9]], "largest_force_eV_per_A": 0.056}, "notes_on_the_results": {"warnings": ["RbN₃'s bare levels, and so the dipole, are those of its partly filled plane, and may be far from a real surface's. So may the line-up, where the crystals hardly bond.", "Alone, the slab of Ge has rearranged, moving an atom of Ge by 1.2 Å, much as in the joined cell. Its bare levels are that slab's, and the work is measured against it."]}, "run_times": ["structure search with the learned potential PET-MAD and D3 (170 atoms): 408 s on 16 vCPUs (AMD EPYC).", "r²SCAN+rVV10 potentials and edges of a bulk crystal in our DFT code, 2 runs (2 to 8 atoms): 3 to 7 s each on 16 vCPUs (AMD EPYC).", "HSE06 band edges of a bulk crystal in our DFT code, 2 runs (2 to 8 atoms): 4 to 7 s each on 16 vCPUs (AMD EPYC).", "r²SCAN+rVV10 relaxation of a slab in our DFT code, 5 runs (80 to 170 atoms): 43 to 463 s each on 16 vCPUs (AMD EPYC, Intel Xeon).", "r²SCAN+rVV10 single point of a slab in our DFT code, 2 runs (170 atoms): 279 to 352 s each on 60 vCPUs (AMD EPYC, Intel Xeon).", "r²SCAN+rVV10 single point of a slab in our DFT code, 3 runs (80 to 90 atoms): 33 to 96 s each on 16 vCPUs (AMD EPYC)."]}